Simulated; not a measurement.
{"reaction": "CH3CH2OH + Si(NH2)4 → NH3 + Si(NH2)3(OCH2CH3)", "site": "Si(NH2)4 stands for an amino group. The surface is silicon nitride.", "what": "Exchange. It breaks H–O and Si–N, and makes H–N and Si–O.", "about": "In area-selective deposition, unwanted growth often starts at a few sites or flaws of the surface that should stay bare. This is one first reaction at such a site, of a precursor, a fragment of one, an inhibitor, a co-reactant or a by-product. The second reactant is a small molecule that stands for one site of a surface, and its other groups only cap the bonds that would go on into the solid. It's free in the gas, so it lacks the solid's stiffness, crowding and neighbouring sites, and a cap that bends round and binds can set a value or a trend. Each molecule is taken as a monomer, though some dimerise, as many of Al's do. The entropies and rates are those of two free molecules, so they don't give a chance of sticking to a surface. The reaction was listed by rule, so the same pair may react faster in another way, and its molecules may never have been made. A complex may be held by a cap, and needn't be the lowest. Formulas show which atoms were joined at the start, and no multiple bonds.", "method": {"program": "PySCF 2.15.1, in Gaussian basis sets with density fitting. Elements beyond Kr have scalar-relativistic core potentials, and lighter ones no relativity.", "search": "The learned potential OrbMol-v2 searched each molecule's shapes, conformers and spins. It sought the path from random guesses with the bonds half made, and by drawing the free molecules together, and followed each saddle down on both sides. Isomers of one complex are taken to interconvert freely.", "structures": "The lowest few forms of each molecule and the lowest path's saddles were relaxed in ωB97X-D3(BJ), in def2-TZVP with def2-SVP on C and H. So were that path's intermediates, and the reactants' complex and the deepest one where the potential binds them by over 34 kJ/mol, in one whole spin. That functional also gave the harmonic vibrations (by finite differences), the dipoles, the Mayer bond orders and the Hirshfeld charges, whose free atoms are spherical, spin-restricted Hartree–Fock ones.", "energies": "Single points on those structures in def2-TZVPD, with no counterpoise correction. ωB97M-V is the main method, and each molecule has the spin that is lowest in it. Open shells are unrestricted, and so is a singlet saddle, pair's complex or molecule with a partly filled d shell, where ωB97X-D3(BJ) finds that lower. Those states were tested for stability only in that functional, from which the others start. The d⁰ molecules of Cr, Ru and Os were tested too, unless a doubt says otherwise, but are taken as open shells only where all four functionals prefer that by 8 kJ/mol or more, since exact exchange favours it. Other singlet molecules are restricted and untested. r²SCAN has no exact exchange, and usually puts barriers too low. Spin–orbit coupling is left out, but for the levels of free O, OH and halogen atoms, which are from separate first-order PBE0 runs in our DFT code.", "CCSD(T)": "On restricted Hartree–Fock orbitals with a frozen core, in def2-TZVPP, plus MP2's change on going to def2-QZVPP. It isn't extrapolated to a complete basis. Transition metals' outer s and p shells, and the d shells of Ga to Br and In to I, are correlated in these valence bases with no counterpoise correction, which overbinds their saddles and complexes (by up to 26 kJ/mol, or 39%, in a few tests in MP2).", "thermal_terms": "Ideal gases at 1 bar, of rigid rotors with unscaled harmonic vibrations, each in one conformer. The entropy of modes under about 100 cm⁻¹ is damped by Grimme's formula. All the methods share these terms.", "rates": "Transition-state theory from the free reactants over each saddle, with Eckart's tunnelling. That is in series with their meeting, as hard spheres 5 Å across, and with the products' parting, by detailed balance with such a meeting (or for a single product, with its falling apart at kT/h). They're forward rates, in the limit of high pressure, with any complex in a steady state. An error of 10 kJ/mol changes one eightfold at 300 °C. The shared entropies' error can be tenfold too, and isn't in the spread."}, "known_errors": ["Against measurements on small molecules, ωB97M-V missed three of our five marks. Its reaction enthalpies are off by 7 kJ/mol on average (8%) in 27 cases with no transition metal, which passed, and by 20 (24%) in 14 with one, which missed. Its 16 rates of abstraction are off threefold on average, which passed. Its 12 other rates are off twentyfold, and their changes between like cases by 106%, which missed. The worst are its only two of transition metals: Ti(NMe2)4 with NH3 is ten million times too slow, for no known reason, and Fe(CO)4 with H2, which changes spin, 20,000 times too fast. Its 20 activation energies are off by 7 kJ/mol (42%), which missed. In that order CCSD(T), which lacks that Ti case, is off by 6%, 16%, elevenfold, eightfold and 21%. Four more cases have no calculated rate. Nearly all the rates are of silanes and germanes, and none is of Mo, W, Ru, Rh or Ir, nor of an exchange between centres, a silylation, an addition to an oxo or a transfer of O.", "In 47 random cases with a rate, most of them small, a separate search from other random starts gave one over ten times higher in 1 (2%), by 300,000 times, and over ten times lower in 2.", "DFT refines only the potential's lowest saddle for a stage, unless that fails. ", "No site's model was checked against a measurement on a surface. So a small difference between two sites may be chance."], "molecules": {"CH3CH2OH": {"spin": "singlet", "reacting_bonds": ["H–O 0.96 Å, order 0.98"], "dipole_D": 1.66, "symmetry_number": 1}, "Si(NH2)4": {"spin": "singlet", "reacting_bonds": ["Si–N 1.72 Å, order 1.18"], "charges_e": ["Si +0.46"], "dipole_D": 0.01, "symmetry_number": 4}, "NH3": {"spin": "singlet", "reacting_bonds": ["H–N 1.01 Å, order 1.00"], "dipole_D": 1.7, "symmetry_number": 3}, "Si(NH2)3(OCH2CH3)": {"spin": "singlet", "reacting_bonds": ["Si–O 1.65 Å, order 1.14"], "charges_e": ["Si +0.48"], "dipole_D": 1.07, "symmetry_number": 1}}, "reaction_enthalpy_at_298_K_kJ_mol": {"ωB97M-V": -48.2, "PW6B95-D3(BJ)": -48.4, "PBE0-D3(BJ)": -45.2, "r²SCAN-D4": -49.3, "CCSD(T)": -48.7, "range": "4.1 kJ/mol, 9% of their mean size", "signs": "agree"}, "of_which_zero_point_kJ_mol": -4.0, "reaction_entropy_at_298_K_J_mol_K": 5.8, "ωB97M-V_reaction_free_energy_at_1_bar_kJ_mol": {"100 °C": -49.7, "200 °C": -49.1, "300 °C": -48.4, "400 °C": -47.6}, "paths": [{"whole_spin": "singlet", "tries": 224, "path": "The lowest found. A lower one may exist.", "stages": [{"saddle_between": "the reactants' complex and the products' complex, by descents on the potential, whose saddle is like this one", "imaginary_mode_cm-1": "960i", "enthalpy_over_the_free_reactants_at_298_K_kJ_mol": {"ωB97M-V": 63.2, "PW6B95-D3(BJ)": 63.4, "PBE0-D3(BJ)": 55.8, "r²SCAN-D4": 51.3, "CCSD(T)": 67.6, "range": "16.3 kJ/mol, 27% of their mean size", "signs": "agree"}, "of_which_zero_point_kJ_mol": -1.2, "entropy_at_298_K_J_mol_K": -167.4, "parting": ["H–O 1.28 Å, order 0.38", "Si–N 1.87 Å, order 0.83"], "forming": ["H–N 1.21 Å, order 0.56", "Si–O 2.13 Å, order 0.48"], "charge_on_the_first_reactants_atoms_e": -0.09, "structure_Å": "C 0.00 0.00 0.00; H -0.43 -0.18 -1.00; H -0.76 0.50 0.62; H 0.23 -0.97 0.47; C 1.26 0.86 -0.09; H 2.00 0.34 -0.74; H 1.01 1.81 -0.60; O 1.82 1.08 1.17; H 1.54 2.08 1.92; N 3.74 2.61 0.11; H 3.19 2.23 -0.64; H 4.64 2.93 -0.21; Si 3.63 2.05 1.73; N 2.18 2.89 2.55; H 2.16 2.81 3.56; H 2.07 3.86 2.29; N 3.96 0.56 2.49; H 3.38 -0.24 2.30; H 4.90 0.33 2.78; N 5.02 2.94 2.35; H 5.29 2.81 3.31; H 5.16 3.90 2.07"}], "lowest_complexes_found": [{"what": "the reactants' complex", "enthalpy_over_the_free_reactants_at_298_K_kJ_mol": {"ωB97M-V": -28.1, "PW6B95-D3(BJ)": -27.2, "PBE0-D3(BJ)": -31.0, "r²SCAN-D4": -30.8, "range": "3.8 kJ/mol, 13% of their mean size", "signs": "agree"}, "entropy_at_298_K_J_mol_K": -144.0, "parting": ["H–O 0.98 Å, order 0.94", "Si–N 1.74 Å, order 1.08"], "forming": ["H–N 2.00 Å, order 0.07", "Si–O 3.58 Å, order 0.00"], "charge_on_the_first_reactants_atoms_e": -0.06}]}], "rates": {"°C": [100, 200, 300, 400], "log10_rate_constant_cm3_per_molecule_and_s": {"ωB97M-V": [-23.8, -22.0, -20.7, -19.8], "PW6B95-D3(BJ)": [-23.8, -22.0, -20.7, -19.8], "PBE0-D3(BJ)": [-22.8, -21.1, -20.0, -19.2], "r²SCAN-D4": [-22.2, -20.6, -19.6, -18.9], "CCSD(T)": [-24.4, -22.4, -21.1, -20.1], "range": [2.2, 1.8, 1.5, 1.2]}, "ωB97M-V_log10_chance_per_collision": [-14.4, -12.6, -11.4, -10.5], "ωB97M-V_limited_at_300_°C_by": "a saddle", "ωB97M-V_tunnelling_factor_at_the_highest_saddle": [1.9, 1.5, 1.3, 1.2]}, "run_times": ["search over shapes, conformers and spins, with the learned potential OrbMol-v2, 4 runs (4 to 18 atoms): 12 to 47 s each on 4 vCPUs (AMD EPYC, Intel Xeon).", "ωB97X-D3(BJ) relaxations and vibrations, and single points in four functionals, in PySCF, 2 runs (4 to 9 atoms): 16 to 112 s each on 4 vCPUs (AMD EPYC, Intel Xeon).", "ωB97X-D3(BJ) relaxations and vibrations, and single points in four functionals, in PySCF, 2 runs (13 to 18 atoms): 249 to 979 s each on 8 vCPUs (AMD EPYC).", "search for a reaction's path, with the learned potential OrbMol-v2, 2 runs (22 atoms): 638 to 825 s each on 16 vCPUs (AMD EPYC).", "ωB97X-D3(BJ) saddle search and vibrations, and single points in four functionals, in PySCF (22 atoms): 1,675 s on 8 vCPUs (AMD EPYC).", "ωB97X-D3(BJ) relaxation of a complex, its vibrations, and single points in four functionals, in PySCF (22 atoms): 1,038 s on 8 vCPUs (AMD EPYC).", "CCSD(T) in a triple-zeta basis, and MP2 in that and a quadruple-zeta one, in PySCF (22 atoms): 6,042 s on 32 vCPUs (AMD EPYC).", "CCSD(T) in a triple-zeta basis, and MP2 in that and a quadruple-zeta one, in PySCF, 2 runs (4 to 9 atoms): 8 to 73 s each on 4 vCPUs (AMD EPYC, Intel Xeon).", "CCSD(T) in a triple-zeta basis, and MP2 in that and a quadruple-zeta one, in PySCF (13 atoms): 657 s on 8 vCPUs (AMD EPYC).", "CCSD(T) in a triple-zeta basis, and MP2 in that and a quadruple-zeta one, in PySCF (18 atoms): 1,410 s on 16 vCPUs (AMD EPYC)."]}